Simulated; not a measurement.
{"title": "Diffusion of Sn through RhSi, as an interstitial", "series": ["Guests in RhSi, between the sites", "Sn in silicides, between the sites"], "method": "Plane-wave PAW DFT in our DFT code, in a neutral periodic cell of the ideal crystal, of fixed size, at 0 K, with no zero-point energy or spin–orbit coupling. The learned potential PET-OMat-S 1.0 proposed starting structures, and gives none of the values. r²SCAN relaxed them with quicker settings: a 2×2×2 k-mesh, a smearing of 0.2 eV, coarser grids, larger cores for a host's late metals, and plane waves that fade out around 390 eV. r²SCAN's energies are single points at those structures, on a 6×6×5 mesh (interpolated from a coarser one) with that cutoff at 450 eV and a search for lower electronic and magnetic states, and are extrapolated from a smearing of 0.1 eV to none. PBEsol, RPBE and optB86b-vdW gave single points on the coarse mesh, with spin only where r²SCAN has moments and with those structures stretched to each one's own lattice, and take r²SCAN's correction for the mesh.", "search": "The potential found 30 forms and tried 128 paths between them. r²SCAN then made 23 relaxations, screened the saddles that could matter by single points, and made 15 climbing-image elastic bands, from bent starts. No saddle's vibrations were calculated. The search lets the guest push out a host atom that stays near, but adds no other defect to the ideal crystal. This is diffusion through the perfect lattice, while in a real film grain boundaries are often much faster.", "definitions": "The migration barrier is the highest saddle of the lowest path found on which the guest can travel without end, over the defect's lowest form. The highest saddle over the guest's own element is the solution energy plus the barrier. The guest comes from white (β) Sn. A relaxation volume is by how much the defect would swell the crystal at a fixed shape (which the bulk modulus also assumes), and directions are on the conventional cell's three axes.", "known_errors": "Interstitials' barriers in compounds haven't been checked against measurements. In tests, a final mesh 1.6 times as dense moved 9 barriers by 0.01 eV on average (0.4% of their size, and 0.03 eV at most), and 21 vacancies' formation energies by 0.03 eV on average (1.4% of their size, and 0.13 eV at most). Cells of twice the size moved 14 barriers by 0.09 eV on average (3.0% of their size, and 0.39 eV at most), and 12 vacancies' formation energies by 0.07 eV on average (2.3% of their size, and 0.29 eV at most). VASP in our DFT code's place moved 7 barriers by 0.01 eV on average (0.3% of their size, and 0.02 eV at most), and 4 vacancies' formation energies by 0.01 eV on average (0.3% of their size, and 0.02 eV at most). The search can miss a lower path or form. Of 53 routes that a test searched again, twice as hard and with other potentials, 4 ended with a saddle or a resting form over 0.1 eV lower, and 2 with one that much higher, by up to 23% of the barrier. ", "host": {"name": "RhSi", "structure": "MnP type", "space_group": "Pnma (62)", "r²SCAN lattice constants, Å": [5.545, 3.092, 6.376], "r²SCAN bulk modulus, GPa": 218, "supercell": "96 sites, at least 11.26 Å from their images", "formation energy, eV per atom": {"r²SCAN": -0.85, "PBEsol": -0.88, "RPBE": -0.79, "optB86b-vdW": -0.78}, "r²SCAN mean Bader charges, e": {"Rh": -0.81, "Si": 0.81}, "r²SCAN chemical potentials, in eV from the pure elements'": {"Rh-rich": {"Rh": 0.0, "Si": -1.69}, "Si-rich": {"Rh": -1.69, "Si": 0.0}}}, "values": {"migration barrier, eV": {"r²SCAN": 2.42, "PBEsol": 2.43, "RPBE": 2.2, "optB86b-vdW": 2.36}, "solution energy, eV": {"r²SCAN": 3.25, "PBEsol": 3.54, "RPBE": 3.23, "optB86b-vdW": 3.3}, "highest saddle over the guest's own element, eV": {"r²SCAN": 5.67, "PBEsol": 5.97, "RPBE": 5.43, "optB86b-vdW": 5.66}, "directions": "That barrier is for travel along [0 1 0] or any equivalent.", "migration barrier within the (1 0 0) plane or any equivalent, eV": {"r²SCAN": 2.62, "PBEsol": 2.52, "RPBE": 2.32, "optB86b-vdW": 2.47}, "migration barrier in all three dimensions, eV": {"r²SCAN": 2.64, "PBEsol": 2.6, "RPBE": 2.36, "optB86b-vdW": 2.55}, "agreement": "r²SCAN, PBEsol, RPBE and optB86b-vdW put the migration barrier from 2.20 to 2.43 eV, a spread of 10% of r²SCAN's value."}, "rates": {"about": "Each is log₁₀ of a rate in s⁻¹, as ν exp(−E/kT) with that functional's energy. ν is 4.6 THz, the frequency in a sine-shaped well of the limiting hop's r²SCAN height, length and mass. That leaves out the entropy and the number of equivalent hops, which can add two or more decades, and an error of 0.1 eV is 0.75 decades at 400 °C.", "one interstitial's passages over the highest saddle": {"100 °C": {"r²SCAN": -20.0, "PBEsol": -20.1, "RPBE": -17.0, "optB86b-vdW": -19.2}, "400 °C": {"r²SCAN": -5.5, "PBEsol": -5.5, "RPBE": -3.8, "optB86b-vdW": -5.0}, "800 °C": {"r²SCAN": 1.3, "PBEsol": 1.3, "RPBE": 2.3, "optB86b-vdW": 1.6}}}, "the lowest form, in r²SCAN": {"form": "The guest is on a site of Si, 0.15 Å from its centre. An atom of Si (4.7 Å from the guest) lies off the sites, 2.26 Å from an atom of Si.", "guest's nearest atoms' distances, Å": {"Rh": [2.56, 2.57, 2.58, 2.65, 2.66, 2.69], "Si": [2.78, 2.79, 3.16, 3.22]}, "guest's Bader charge, e": 0.76, "guest's Bader volume, Å³": 15.3, "guest's moment, μB": 0.0, "relaxation volume, Å³": 24.3, "atoms around the guest (x y z from it, Å)": "Rh -1.77 0.01 1.85; Rh 1.13 1.78 -1.47; Rh 1.13 -1.81 -1.45; Rh -1.70 -1.89 -0.74; Rh -1.79 1.73 -0.95; Rh 1.11 -0.01 2.45; Si 2.13 -1.58 0.86; Si 2.14 1.56 0.88; Si 0.05 3.15 0.13; Si 0.10 -3.22 0.18; Si -2.69 -0.28 -1.98"}, "the highest saddle, in r²SCAN": {"on a hop in which": "the guest moves 1.61 Å and an atom of Si moves 1.25 Å", "guest's nearest atoms' distances, Å": {"Rh": [2.47, 2.5, 2.6, 2.62, 2.74, 2.77], "Si": [2.51, 2.66, 2.68, 2.96]}, "guest's Bader charge, e": 0.67, "guest's Bader volume, Å³": 14.8, "guest's moment, μB": 0.0, "relaxation volume, Å³": 30.0, "atoms around the guest (x y z from it, Å)": "Rh -1.93 0.24 1.53; Rh 1.07 0.25 2.24; Si 2.44 0.19 -0.54; Rh 1.03 -1.43 -1.92; Rh -1.83 -1.36 -1.28; Si -0.09 2.66 0.04; Si -0.16 -2.66 -0.28; Rh 1.02 1.76 -1.84; Rh -1.80 1.71 -1.24; Si -0.78 0.19 -2.85"}, "path": {"about": "Energies here are r²SCAN's with the quicker settings, over form A, which is the lowest with the final ones. These hops can be repeated without end, and each round advances the guest by 3.09 Å along [0 1 0] on average.", "forms": {"A": {"energy, eV": 0.0, "form": "The guest is on a site of Si, 0.15 Å from its centre. An atom of Si (4.7 Å from the guest) lies off the sites, 2.26 Å from an atom of Si."}, "B": {"energy, eV": 0.11, "form": "The guest is on a site of Si, 0.13 Å from its centre. An atom of Si (3.1 Å from the guest) lies off the sites, 2.29 Å from an atom of Si."}, "C": {"energy, eV": 0.57, "form": "The guest is on a site of Si, 0.17 Å from its centre. An atom of Si (2.5 Å from the guest) lies off the sites, 2.24 Å from an atom of Si."}, "D": {"energy, eV": 0.44, "form": "The guest is on a site of Si, 0.07 Å from its centre. An atom of Si (3.9 Å from the guest) lies off the sites, 2.22 Å from an atom of Si."}, "E": {"energy, eV": 0.85, "form": "The guest is on a site of Si, 0.44 Å from its centre. An atom of Si (2.4 Å from the guest) lies off the sites, 2.27 Å from an atom of Rh."}, "F": {"energy, eV": 2.35, "form": "The guest lies off the sites, 1.61 Å from the nearest. Empty or shared sites: Si (1.6 Å from the guest), Si (1.6 Å from the guest). An atom of Si (2.8 Å from the guest) lies off the sites, 2.29 Å from an atom of Si. An atom of Si (2.8 Å from the guest) lies off the sites, 2.29 Å from an atom of Si."}}, "hops": [{"from": "B", "to": "C", "in which": "an atom of Si moves 2.15 Å and an atom of Si moves 2.0 Å", "top, eV": 1.71}, {"from": "C", "to": "D", "in which": "an atom of Si moves 1.72 Å and an atom of Si moves 1.69 Å", "top, eV": 1.13}, {"from": "D", "to": "E", "in which": "an atom of Si moves 2.21 Å and an atom of Si moves 1.92 Å", "top, eV": 1.49}, {"from": "E", "to": "F", "in which": "the guest moves 1.61 Å and an atom of Si moves 1.25 Å", "top, eV": 2.39}, {"from": "F", "to": "E", "in which": "the guest moves 1.61 Å and an atom of Si moves 1.25 Å", "top, eV": 2.39}, {"from": "E", "to": "D", "in which": "an atom of Si moves 2.21 Å and an atom of Si moves 1.92 Å", "top, eV": 1.49}, {"from": "D", "to": "C", "in which": "an atom of Si moves 1.72 Å and an atom of Si moves 1.69 Å", "top, eV": 1.13}, {"from": "C", "to": "B", "in which": "an atom of Si moves 2.15 Å and an atom of Si moves 2.0 Å", "top, eV": 1.71}]}, "run_times": ["r²SCAN relaxation of the perfect supercell, in our DFT code (96 atoms): 36 s on 16 vCPUs (AMD EPYC).", "r²SCAN single points at the full cutoff, on the fine mesh with a search for lower electronic states, and on the coarse mesh, in our DFT code, 7 runs (96 to 97 atoms): 25 to 65 s each on one H100.", "single points in PBEsol, RPBE, optB86b-vdW, in our DFT code, 2 runs (96 to 97 atoms): 8 to 26 s each on one H100.", "relaxations of a reference crystal or molecule in each functional, in our DFT code, 8 runs (1 to 8 atoms): 6 to 69 s each on 8 vCPUs (AMD EPYC).", "a search for forms and paths with the learned potential PET-OMat-S 1.0, which only proposes structures, 2 runs (97 atoms): 2,372 to 2,601 s each on 8 vCPUs (AMD EPYC).", "a stretch of the search for the lowest path, which is many r²SCAN relaxations and elastic bands, in our DFT code (97 atoms): 259 s on one H100."]}